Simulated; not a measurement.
{"reaction": "AlCl3 + Si2Cl6 → Al(SiCl3)Cl2 + SiCl4", "what": "Silylation in the gas: Cl on Al changes places with SiCl3 on the Si of Si2Cl6.", "about": "One reaction of two uncharged molecules in the gas. The first is a precursor for atomic layer or chemical vapour deposition, a fragment of one or the product of its earlier exchanges, and the other a co-reactant, etchant, by-product or radical that it may meet. Such reactions run where doses overlap, and are only analogues of those on a surface. The reaction was listed by rule, so the same pair may react faster in another way, and its molecules may never have been made. Each is taken as a monomer, though some, such as BH3 and many of Al's, dimerise. Formulas show which atoms are joined, and no multiple bonds.", "method": {"program": "PySCF 2.15.1, in Gaussian basis sets with density fitting. Elements beyond Kr have scalar-relativistic core potentials, and lighter ones no relativity.", "search": "The learned potential OrbMol-v2 searched each molecule's shapes, conformers and spins. It sought the path from random guesses with the bonds half made, and by drawing the free molecules together, and followed each saddle down on both sides. Isomers of one complex are taken to interconvert freely.", "structures": "The lowest few forms of each molecule and the lowest path's saddles were relaxed in ωB97X-D3(BJ), in def2-TZVP with def2-SVP on C and H. So were that path's intermediates, and the reactants' complex and the deepest one where the potential binds them by over 34 kJ/mol, in one whole spin. That functional also gave the harmonic vibrations (by finite differences), the dipoles, the Mayer bond orders and the Hirshfeld charges, whose free atoms are spherical, spin-restricted Hartree–Fock ones.", "energies": "Single points on those structures in def2-TZVPD, with no counterpoise correction. ωB97M-V is the main method, and each molecule has the spin that is lowest in it. Open shells are unrestricted, and so is a singlet saddle, pair's complex or molecule with a partly filled d shell, where ωB97X-D3(BJ) finds that lower. Those states were tested for stability only in that functional, from which the others start. The d⁰ molecules of Cr, Ru and Os were tested too, unless a doubt says otherwise, but are taken as open shells only where all four functionals prefer that by 8 kJ/mol or more, since exact exchange favours it. Other singlet molecules are restricted and untested. r²SCAN has no exact exchange, and usually puts barriers too low. Spin–orbit coupling is left out, but for the levels of free O, OH and halogen atoms, which are from separate first-order PBE0 runs in our DFT code.", "CCSD(T)": "On restricted Hartree–Fock orbitals with a frozen core, in def2-TZVPP, plus MP2's change on going to def2-QZVPP. It isn't extrapolated to a complete basis. Transition metals' outer s and p shells, and the d shells of Ga to Br and In to I, are correlated in these valence bases with no counterpoise correction, which overbinds their saddles and complexes (by up to 26 kJ/mol, or 39%, in a few tests in MP2).", "thermal_terms": "Ideal gases at 1 bar, of rigid rotors with unscaled harmonic vibrations, each in one conformer. The entropy of modes under about 100 cm⁻¹ is damped by Grimme's formula. All the methods share these terms."}, "known_errors": ["Against measurements on small molecules, ωB97M-V missed three of our five marks. Its reaction enthalpies are off by 7 kJ/mol on average (8%) in 27 cases with no transition metal, which passed, and by 20 (24%) in 14 with one, which missed. Its 16 rates of abstraction are off threefold on average, which passed. Its 12 other rates are off twentyfold, and their changes between like cases by 106%, which missed. The worst are its only two of transition metals: Ti(NMe2)4 with NH3 is ten million times too slow, for no known reason, and Fe(CO)4 with H2, which changes spin, 20,000 times too fast. Its 20 activation energies are off by 7 kJ/mol (42%), which missed. In that order CCSD(T), which lacks that Ti case, is off by 6%, 16%, elevenfold, eightfold and 21%. Four more cases have no calculated rate. Nearly all the rates are of silanes and germanes, and none is of Mo, W, Ru, Rh or Ir, nor of an exchange between centres, a silylation, an addition to an oxo or a transfer of O.", "In 47 random cases with a rate, most of them small, a separate search from other random starts gave one over ten times higher in 1 (2%), by 300,000 times, and over ten times lower in 2.", "DFT refines only the potential's lowest saddle for a stage, unless that fails. "], "molecules": {"AlCl3": {"spin": "singlet", "reacting_bonds": ["Al–Cl 2.07 Å, order 1.27"], "charges_e": ["Al +0.54"], "dipole_D": 0.0, "symmetry_number": 6}, "Si2Cl6": {"spin": "singlet", "reacting_bonds": ["Si–Si 2.31 Å, order 0.90"], "charges_e": ["Si +0.24"], "dipole_D": 0.0, "symmetry_number": 6}, "Al(SiCl3)Cl2": {"spin": "singlet", "reacting_bonds": ["Al–Si 2.41 Å, order 0.87"], "charges_e": ["Al +0.46"], "dipole_D": 0.22, "symmetry_number": 2}, "SiCl4": {"spin": "singlet", "reacting_bonds": ["Si–Cl 2.02 Å, order 1.25"], "charges_e": ["Si +0.34"], "dipole_D": 0.01, "symmetry_number": 12}}, "reaction_enthalpy_at_298_K_kJ_mol": {"ωB97M-V": 54.8, "PW6B95-D3(BJ)": 53.7, "PBE0-D3(BJ)": 54.0, "r²SCAN-D4": 57.7, "CCSD(T)": 56.8, "range": "4.0 kJ/mol, 7% of their mean size", "signs": "agree"}, "of_which_zero_point_kJ_mol": -0.1, "reaction_entropy_at_298_K_J_mol_K": 9.6, "ωB97M-V_reaction_free_energy_at_1_bar_kJ_mol": {"100 °C": 51.2, "200 °C": 50.2, "300 °C": 49.2, "400 °C": 48.2}, "paths": [{"whole_spin": "singlet", "tries": 240, "path": "None was found, which doesn't show that the reaction is slow.", "lowest_complexes_found": [{"what": "the reactants' complex", "enthalpy_over_the_free_reactants_at_298_K_kJ_mol": {"ωB97M-V": -34.0, "PW6B95-D3(BJ)": -38.5, "PBE0-D3(BJ)": -34.8, "r²SCAN-D4": -29.2, "range": "9.3 kJ/mol, 27% of their mean size", "signs": "agree"}, "entropy_at_298_K_J_mol_K": -157.5, "parting": ["Al–Cl 2.10 Å, order 1.11", "Si–Si 2.34 Å, order 0.89"], "forming": ["Al–Si 3.64 Å, order 0.00", "Si–Cl 3.52 Å, order 0.04"], "other_bonds_between_the_two": ["Al–Cl 2.44 Å, order 0.44"], "charge_on_the_first_reactants_atoms_e": -0.24}]}], "run_times": ["search over shapes, conformers and spins, with the learned potential OrbMol-v2, 4 runs (4 to 8 atoms): 10 to 23 s each on 4 vCPUs (AMD EPYC, Intel Xeon).", "ωB97X-D3(BJ) relaxations and vibrations, and single points in four functionals, in PySCF (4 atoms): 68 s on 4 vCPUs (AMD EPYC).", "ωB97X-D3(BJ) relaxations and vibrations, and single points in four functionals, in PySCF, 3 runs (5 to 8 atoms): 105 to 576 s each on 8 vCPUs (AMD EPYC).", "search for a reaction's path, with the learned potential OrbMol-v2, 2 runs (12 atoms): 304 to 468 s each on 16 vCPUs (AMD EPYC).", "ωB97X-D3(BJ) relaxation of a complex, its vibrations, and single points in four functionals, in PySCF (12 atoms): 1,652 s on 32 vCPUs (AMD EPYC).", "CCSD(T) in a triple-zeta basis, and MP2 in that and a quadruple-zeta one, in PySCF (4 atoms): 81 s on 4 vCPUs (AMD EPYC).", "CCSD(T) in a triple-zeta basis, and MP2 in that and a quadruple-zeta one, in PySCF, 2 runs (7 to 8 atoms): 496 to 1,452 s each on 16 vCPUs (AMD EPYC).", "CCSD(T) in a triple-zeta basis, and MP2 in that and a quadruple-zeta one, in PySCF (5 atoms): 164 s on 8 vCPUs (AMD EPYC)."]}